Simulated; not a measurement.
{"formula": "Ca3YB24", "space_group": "Cmmm", "property": "plasma frequency and Fermi velocity", "method": {"name": "r²SCAN", "program": "The DFT code and BoltzTraP2 26.3.1", "known_error": "In our tests on 28 metals, its plasma frequencies missed the measured ones by 13% in the median and were mostly too high, most of all in the magnets Fe and FeSn, at 1.7 and 2.6 times the measured."}, "notes": ["BoltzTraP2 interpolated the bands from 137 irreducible k-points. The sums over the Fermi surface are at 300 K, without spin–orbit coupling. The plasma frequency is Drude's, unscreened. All electrons are taken to have one mean free path λ, which isn't calculated. Correlations that make electrons heavier are left out."], "values": {"plasma_frequency_eV": 3.09, "rms_fermi_velocity_1e5_m_per_s": 8.41, "resistivity_times_mean_free_path_1e-16_ohm_m2": 43.5, "lowest_plasma_frequency_eV": 2.31, "highest_plasma_frequency_eV": 3.42, "resistivity_times_mean_free_path_along_best_axis_1e-16_ohm_m2": 35.4, "resistivity_times_mean_free_path_along_worst_axis_1e-16_ohm_m2": 77.3}, "structure": {"cell": {"a": 8.241, "b": 11.648, "c": 5.831}, "sites": [["Ca", "2a", 0, 0, 0], ["Ca", "4j", 0, 0.2489, 0.5], ["Y", "2b", 0.5, 0, 0], ["B", "4h", 0.1009, 0, 0.5], ["B", "4h", 0.3999, 0, 0.5], ["B", "8p", 0.1005, 0.2493, 0], ["B", "16r", 0.2494, 0.3247, 0.1496], ["B", "16r", 0.2492, 0.4251, 0.3507]], "relaxed_in": "r²SCAN", "starting_structure": "a guess, made by putting other elements into another crystal's structure, and relaxing or resizing it with learned potentials"}, "ground_state": {"method": "r²SCAN", "program": "dft", "energy_above_hull_meV_per_atom": 0, "magnetic_order": "none"}, "notes_on_the_results": {"notes": ["The plasma frequency is 3.42 eV along a, 3.41 along b and 2.31 along c, with a root mean square of 3.09. On their own k-mesh, these sums have 0.052 states per eV and atom at the Fermi level.", "The resistivity times λ is 35.4 × 10⁻¹⁶ Ω m² along a, 36.0 along b and 77.3 along c, with a harmonic mean of 43.5."]}, "run_times": {"this_property": ["r²SCAN single point with band energies, 3 runs (28 atoms, 180 k-points): from 11 s (bands at 58 k-points) to 26 s (bands at 320 k-points) on 16 vCPUs (AMD EPYC), summing to 62 s.", "BoltzTraP2, band interpolation and Boltzmann transport, 2 runs (28 atoms, 3 bands): 5 s (58 irreducible k-points) and 5 s (137 irreducible k-points) on 4 vCPUs (AMD EPYC).", "Together these used 17 vCPU-minutes."]}}